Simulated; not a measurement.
{"material": "P-6m2 WC(11-20) on P4bm Ba₂TiSi₂O₈(100)", "family": "metals on semiconductors and insulators", "design": {"substrate": "Ba2TiSi2O8", "film": "WC", "fit": 1}, "method": "One abrupt interface between two stoichiometric slabs in vacuum, at 0 K, with the film strained to the substrate. Indices are on the axes of each space group's standard setting. Each crystal was relaxed beforehand in r²SCAN+rVV10 in VASP. The learned potential PET-MAD ranked its faces and endings, and with D3 chose the arrangement, and but for magnetic metals and some other magnets set the film's thinning and inner displacements and each slab's far face, which DFT holds as they are. r²SCAN+rVV10 in our DFT code (PAW, 480 eV, dipole correction) relaxed up to 6 Å on each side of the interface, and the same atoms of each slab alone, for up to three pairs of endings. The values are those of the pair with the highest work of separation less the cost of its two cuts, which is the potential's less what the bare slabs gain in DFT. Band edges are those of the unstrained bulk crystals in HSE06, plus any spin–orbit shift from r²SCAN in VASP, lined up by the atoms' potentials in each slab's middle, and followed to the interface along any field there.", "check_against_measurements": {"summary": "The barriers were compared with published measurements on 249 pairs, whatever face was measured and with a pair's two barriers related by its measured gap, and were 0.45 eV off for electrons and 0.53 for holes (root mean square), with the largest misses on wide gaps. Their differences between two substrates under one metal beat predicting none, though for electrons only narrowly without the gaps of over 5 eV, but those between two metals on one substrate didn't: they were 0.44 eV off against 0.38, though 70% of those measured at 0.2 eV or more had the right sign. The works were compared with those of 62 pairs, mostly from liquid drops on ceramics or glass and then raised by 28% (the median by which the solid metals' calculated surface energies exceed their liquids' measured surface tensions), and were 0.76 J/m² too high on average, most of all on nitrides, SiC and diamond, and their differences were worse than predicting none (1.04 against 0.54 J/m²). The dipole is unchecked. Where two metals' barriers were calculated to differ by 0.65 eV or more, the measured difference was typically a third of that, so a ranking of metals is the calculation's, and may not hold in real contacts. The 25 electron barriers that were calculated at 0.6 eV or less, with 1.5 eV or more for holes, were 0.5 eV too low on average. About a fifth of the library was added after this comparison: most of its magnets, ordered alloys and semimetals, every crystal of over 24 atoms, and those with Pr, Nd or a noble gas. Eleven electron barriers with those metals, seven of them Cr's, were then 0.77 eV off, or 0.43 without Cr on BN, which was 2.2 eV too low. Three more were stopped unfinished.", "properties": {"electron barrier": {"bar": "missed, with an error in a change of substrate of 0.63 eV, against a bar of 0.40 and 1.31 for predicting no change", "least_change_taken_as_resolved": "0.65 eV"}, "hole barrier": {"bar": "missed, with an error in a change of substrate of 0.80 eV, against a bar of 0.40 and 1.71 for predicting no change", "least_change_taken_as_resolved": "0.8 eV"}}, "failed": {"a barrier's change between two metals on one substrate": "an error of 0.44 eV, against a bar of 0.40 and 0.38 for predicting no change", "work of separation": "an error in a change of 1.04 J/m², against a bar of 0.45 and 0.54 for predicting no change"}}, "known_limit": "Against measurements of liquid metals on crystals with a gap, this method's works of separation did worse than predicting no change. They are those of ideal, clean faces, and can be many times the measured ones, above all on diamond, SiC and nitrides.", "warnings": ["Only those faces of Ba₂TiSi₂O₈ that have small cells were tried, so it may have one of lower energy.", "Nothing tests how far the two crystals would react in time, or whether this interface could be grown. Other faces, endings or oxygen contents can give very different values."], "substrate": {"formula": "Ba2TiSi2O8", "space_group": "P4bm", "lattice_lengths_A": [8.534, 8.534, 5.156], "face": "(100)", "cells_in_the_ending": 1, "outer_planes_before_relaxing": "O, Ba at 1.0 Å, SiO at 1.4 Å, O at 1.8 Å", "on_the_relaxed_bare_face": "each element's outermost atom lies at a depth of 0.0 Å for O, 0.8 Å for Ba, 1.2 Å for Si and 2.6 Å for Ti", "hse06_gap_eV": 5.86, "r2scan_rvv10_gap_without_spin_orbit_coupling_eV": 4.41, "spin_orbit_coupling_included": true, "bare_ionisation_energy_eV": 7.6, "bare_electron_affinity_eV": 1.73}, "film": {"formula": "WC", "space_group": "P-6m2", "lattice_lengths_A": [2.905, 2.905, 2.833], "face": "(11-20)", "cells_in_the_ending": 1, "outer_planes_before_relaxing": "WC, WC at 1.5 Å, WC at 2.9 Å", "on_the_relaxed_bare_face": "each element's outermost atom lies at a depth of 0.0 Å for W and 0.0 Å for C", "note": "The lattice lengths are the unstrained crystal's, and the bare levels the strained film's.", "bare_work_function_eV": 4.82}, "fit": "3 cells of WC(11-20) on 1 of Ba₂TiSi₂O₈(100), with [1-100] along [001], in 44.0 Å² and 113 atoms; the film is strained by +2.5% and +0.4% in the plane and −0.8% along its normal", "values": {"electron_barrier_eV": 1.53, "hole_barrier_eV": 4.33, "work_of_separation_J_per_m2": 1.47, "shortest_distance_across_A": 2.12, "interface_dipole_eV": 1.56}, "standard_errors": {}, "definitions": {"electron_barrier_eV": "The substrate's conduction edge less the Fermi level.", "hole_barrier_eV": "The Fermi level less the substrate's valence edge.", "work_of_separation_J_per_m2": "The energy to part the interface into two relaxed slabs, with the film still strained.", "shortest_distance_across_A": "The shortest distance between an atom of the substrate and one of the film.", "interface_dipole_eV": "How far joining raises the film's levels against the substrate's, from where a common vacuum level puts them."}, "search": ["the learned potential PET-MAD, with D3's dispersion, relaxed 32 placings, and has a work of separation of 1.50 J/m² for this one", "Ba₂TiSi₂O₈ ends, before relaxing and in one cell of its face, in O, Ba at 1.0 Å, SiO at 1.4 Å, O at 1.8 Å", "WC ends, before relaxing and in one cell of its face, in WC, WC at 1.5 Å, WC at 2.9 Å"], "other_endings": [], "bonding": "shortest distance across 2.12 Å (W–O, the film's atom first); contacts within 1.17 times their covalent radii and 0.7 Å of both atoms' shortest: W–O 4.5 per nm² at 2.12–2.18 Å, C–Ba 2.3 per nm² at 2.92 Å", "structure": {"cell_A": [[5.156, 0.0, 0.0], [0.0, 8.534, 0.0], [0.0, 0.0, 48.0]], "symbols": "O Ba Si O O Ti O O O O Si Ba O O Ba Si O O Ti O O O O Si Ba O O Ba Si O O Ti O O O O Si Ba O O Ba Si O O Ti O O O O Si Ba O O Ba Si O O Ti O O O O Si Ba O W C W C W C W C W C W C W C W C W C W C W C W C W C W C W C W C W C W C W C W C W C W C W C W C", "substrate_atoms": 65, "positions_from_the_learned_potential_A": [[2.99, 4.75, 7.32], [5.01, 3.49, 8.06], [2.45, 5.61, 8.54], [0.86, 5.6, 8.74], [3.02, 7.14, 8.83], [2.59, 0.08, 9.9], [0.94, 0.11, 10.18], [3.09, 4.7, 9.89], [3.16, 1.97, 9.9], [0.94, 3.3, 10.66], [2.53, 3.33, 10.66], [0.02, 5.88, 11.15], [3.29, 7.96, 11.52], [3.18, 3.44, 12.16], [0.01, 1.59, 12.47], [2.62, 7.44, 12.92], [1.04, 7.46, 12.98], [3.33, 6.03, 13.31], [2.76, 4.27, 13.97], [1.06, 4.27, 13.97], [3.25, 0.0, 13.97], [3.33, 2.5, 14.63], [1.05, 1.07, 15.04], [2.64, 1.09, 15.06], [5.14, 7.06, 15.45], [3.33, 4.93, 15.73], [3.33, 0.66, 16.47], [5.14, 2.79, 16.76], [2.64, 5.36, 17.14], [1.05, 5.34, 17.16], [3.33, 6.77, 17.58], [2.76, 0.0, 18.24], [1.06, 0.0, 18.24], [3.25, 4.27, 18.24], [3.33, 1.77, 18.89], [1.05, 3.19, 19.31], [2.64, 3.17, 19.33], [5.14, 5.75, 19.71], [3.33, 7.88, 20.0], [3.33, 3.61, 20.74], [5.14, 1.48, 21.02], [2.64, 7.44, 21.41], [1.05, 7.46, 21.43], [3.33, 6.03, 21.84], [2.76, 4.27, 22.5], [1.06, 4.27, 22.5], [3.25, 0.0, 22.5], [3.33, 2.5, 23.16], [1.03, 1.1, 23.54], [2.61, 1.1, 23.54], [0.02, 6.97, 23.94], [3.31, 4.98, 24.35], [3.28, 0.57, 24.94], [5.13, 2.71, 25.34], [2.63, 5.28, 25.8], [1.05, 5.29, 25.75], [3.26, 6.67, 26.45], [2.6, 8.49, 26.56], [0.93, 8.4, 26.4], [3.24, 4.1, 26.82], [3.09, 1.53, 27.46], [0.96, 3.21, 27.74], [2.51, 2.99, 27.87], [5.12, 5.58, 28.29], [3.21, 3.32, 29.34], [5.14, 1.85, 40.68], [3.68, 3.27, 40.67], [2.69, 1.86, 39.42], [0.99, 3.27, 39.39], [0.12, 1.85, 37.93], [3.55, 3.28, 37.93], [2.68, 1.86, 36.5], [0.97, 3.28, 36.49], [0.11, 1.85, 35.04], [3.55, 3.27, 35.05], [2.7, 1.85, 33.6], [0.97, 3.27, 33.62], [0.12, 1.85, 32.13], [3.58, 3.27, 32.17], [2.57, 1.86, 30.81], [1.07, 3.28, 30.92], [5.14, 4.7, 40.68], [3.68, 6.12, 40.67], [2.69, 4.7, 39.42], [0.99, 6.12, 39.39], [0.12, 4.7, 37.93], [3.55, 6.12, 37.93], [2.68, 4.7, 36.5], [0.97, 6.12, 36.49], [0.11, 4.7, 35.04], [3.54, 6.13, 35.05], [2.7, 4.7, 33.61], [0.97, 6.13, 33.61], [0.12, 4.7, 32.15], [3.56, 6.11, 32.14], [2.58, 4.71, 30.83], [1.11, 6.11, 30.88], [5.14, 7.54, 40.68], [3.68, 0.43, 40.67], [2.69, 7.54, 39.42], [0.99, 0.43, 39.39], [0.12, 7.54, 37.93], [3.55, 0.43, 37.93], [2.68, 7.54, 36.5], [0.97, 0.43, 36.49], [0.1, 7.55, 35.03], [3.54, 0.43, 35.04], [2.69, 7.54, 33.6], [0.97, 0.42, 33.6], [0.1, 7.55, 32.1], [3.57, 0.44, 32.11], [2.58, 7.52, 30.83], [1.13, 0.43, 30.86]], "relaxed_positions_A": [[2.99, 4.75, 7.32], [5.01, 3.49, 8.06], [2.45, 5.61, 8.54], [0.86, 5.6, 8.74], [3.02, 7.14, 8.83], [2.59, 0.08, 9.9], [0.94, 0.11, 10.18], [3.09, 4.7, 9.89], [3.16, 1.97, 9.9], [0.94, 3.3, 10.66], [2.53, 3.33, 10.66], [0.02, 5.88, 11.15], [3.29, 7.96, 11.52], [3.18, 3.44, 12.16], [0.01, 1.59, 12.47], [2.62, 7.44, 12.92], [1.04, 7.46, 12.98], [3.33, 6.03, 13.31], [2.76, 4.27, 13.97], [1.06, 4.27, 13.97], [3.25, 0.0, 13.97], [3.33, 2.5, 14.63], [1.05, 1.07, 15.04], [2.64, 1.09, 15.06], [5.14, 7.06, 15.45], [3.33, 4.93, 15.73], [3.33, 0.66, 16.47], [5.14, 2.79, 16.76], [2.64, 5.36, 17.14], [1.05, 5.34, 17.16], [3.33, 6.77, 17.58], [2.76, 0.0, 18.24], [1.06, 0.0, 18.24], [3.25, 4.27, 18.24], [3.33, 1.77, 18.89], [1.05, 3.19, 19.31], [2.64, 3.17, 19.33], [5.14, 5.75, 19.71], [3.33, 7.88, 20.0], [3.33, 3.61, 20.74], [5.14, 1.48, 21.02], [2.64, 7.44, 21.41], [1.05, 7.46, 21.43], [3.33, 6.03, 21.84], [2.76, 4.27, 22.5], [1.06, 4.27, 22.5], [3.25, 0.0, 22.5], [3.33, 2.5, 23.16], [1.03, 1.1, 23.53], [2.61, 1.1, 23.55], [-0.01, 7.03, 23.99], [3.32, 4.97, 24.32], [3.28, 0.56, 24.94], [5.11, 2.7, 25.4], [2.64, 5.31, 25.75], [1.05, 5.32, 25.7], [3.28, 6.72, 26.35], [2.6, 8.53, 26.61], [0.94, 8.42, 26.42], [3.25, 4.19, 26.83], [3.09, 1.65, 27.34], [0.96, 3.31, 27.76], [2.52, 3.08, 27.85], [5.15, 5.74, 28.18], [3.22, 3.31, 29.33], [5.11, 1.83, 40.67], [3.65, 3.25, 40.66], [2.66, 1.83, 39.41], [0.96, 3.25, 39.38], [0.09, 1.83, 37.92], [3.51, 3.25, 37.92], [2.65, 1.83, 36.49], [0.93, 3.25, 36.48], [0.07, 1.83, 35.04], [3.52, 3.25, 35.05], [2.65, 1.83, 33.6], [0.94, 3.25, 33.61], [0.09, 1.83, 32.15], [3.55, 3.25, 32.17], [2.56, 1.84, 30.78], [1.06, 3.25, 30.94], [5.11, 4.67, 40.67], [3.65, 6.09, 40.66], [2.66, 4.68, 39.41], [0.96, 6.1, 39.38], [0.09, 4.67, 37.92], [3.51, 6.1, 37.92], [2.65, 4.68, 36.49], [0.93, 6.1, 36.48], [0.07, 4.68, 35.04], [3.52, 6.1, 35.05], [2.66, 4.67, 33.61], [0.94, 6.11, 33.6], [0.09, 4.67, 32.16], [3.52, 6.08, 32.15], [2.6, 4.7, 30.8], [1.08, 6.09, 30.87], [5.11, 7.52, 40.67], [3.65, 0.4, 40.66], [2.66, 7.52, 39.41], [0.96, 0.41, 39.38], [0.09, 7.52, 37.92], [3.51, 0.41, 37.92], [2.65, 7.52, 36.49], [0.93, 0.41, 36.48], [0.07, 7.52, 35.03], [3.52, 0.41, 35.05], [2.65, 7.52, 33.6], [0.93, 0.4, 33.6], [0.06, 7.52, 32.11], [3.52, 0.43, 32.13], [2.55, 7.5, 30.82], [1.08, 0.41, 30.86]], "largest_force_eV_per_A": 0.016}, "run_times": ["structure search with the learned potential PET-MAD and D3 (113 atoms): 247 s on 16 vCPUs (AMD EPYC).", "r²SCAN+rVV10 potentials and edges of a bulk crystal in our DFT code (26 atoms): 10 s on 16 vCPUs (AMD EPYC).", "HSE06 band edges of a bulk crystal in our DFT code (26 atoms): 10 s on 60 vCPUs (AMD EPYC).", "r²SCAN+rVV10 relaxation of a slab in our DFT code, 3 runs (48 to 113 atoms): 58 to 424 s each on 16 vCPUs (Intel Xeon).", "r²SCAN+rVV10 single point of a slab in our DFT code, 3 runs (48 to 113 atoms): 31 to 196 s each on 16 vCPUs (Intel Xeon)."]}